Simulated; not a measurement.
{"material": "R-3m Bi(0001) on P6₃/mmc GaSe(0001)", "family": "metals on semiconductors and insulators", "design": {"substrate": "GaSe P6_3/mmc", "film": "Bi", "fit": 1}, "method": "One abrupt interface between two stoichiometric slabs in vacuum, at 0 K, with the film strained to the substrate. Indices are on the axes of each space group's standard setting. Each crystal was relaxed beforehand in r²SCAN+rVV10 in VASP. The learned potential PET-MAD ranked its faces and endings, and with D3 chose the arrangement, and but for magnetic metals and some other magnets set the film's thinning and inner displacements and each slab's far face, which DFT holds as they are. r²SCAN+rVV10 in our DFT code (PAW, 480 eV, dipole correction) relaxed up to 6 Å on each side of the interface, and the same atoms of each slab alone, for up to three pairs of endings. The values are those of the pair with the highest work of separation less the cost of its two cuts, which is the potential's less what the bare slabs gain in DFT. Band edges are those of the unstrained bulk crystals in HSE06, plus any spin–orbit shift from r²SCAN in VASP, lined up by the atoms' potentials in each slab's middle, and followed to the interface along any field there.", "check_against_measurements": {"summary": "The barriers were compared with published measurements on 249 pairs, whatever face was measured and with a pair's two barriers related by its measured gap, and were 0.45 eV off for electrons and 0.53 for holes (root mean square), with the largest misses on wide gaps. Their differences between two substrates under one metal beat predicting none, though for electrons only narrowly without the gaps of over 5 eV, but those between two metals on one substrate didn't: they were 0.44 eV off against 0.38, though 70% of those measured at 0.2 eV or more had the right sign. The works were compared with those of 62 pairs, mostly from liquid drops on ceramics or glass and then raised by 28% (the median by which the solid metals' calculated surface energies exceed their liquids' measured surface tensions), and were 0.76 J/m² too high on average, most of all on nitrides, SiC and diamond, and their differences were worse than predicting none (1.04 against 0.54 J/m²). The dipole is unchecked. Where two metals' barriers were calculated to differ by 0.65 eV or more, the measured difference was typically a third of that, so a ranking of metals is the calculation's, and may not hold in real contacts. The 25 electron barriers that were calculated at 0.6 eV or less, with 1.5 eV or more for holes, were 0.5 eV too low on average. About a fifth of the library was added after this comparison: most of its magnets, ordered alloys and semimetals, every crystal of over 24 atoms, and those with Pr, Nd or a noble gas. Eleven electron barriers with those metals, seven of them Cr's, were then 0.77 eV off, or 0.43 without Cr on BN, which was 2.2 eV too low. Three more were stopped unfinished.", "properties": {"electron barrier": {"bar": "missed, with an error in a change of substrate of 0.63 eV, against a bar of 0.40 and 1.31 for predicting no change", "least_change_taken_as_resolved": "0.65 eV"}, "hole barrier": {"bar": "missed, with an error in a change of substrate of 0.80 eV, against a bar of 0.40 and 1.71 for predicting no change", "least_change_taken_as_resolved": "0.8 eV"}}, "failed": {"a barrier's change between two metals on one substrate": "an error of 0.44 eV, against a bar of 0.40 and 0.38 for predicting no change", "work of separation": "an error in a change of 1.04 J/m², against a bar of 0.45 and 0.54 for predicting no change"}}, "known_limit": "Against measurements of liquid metals on crystals with a gap, this method's works of separation did worse than predicting no change. They are those of ideal, clean faces, and can be many times the measured ones, above all on diamond, SiC and nitrides.", "warnings": ["Nothing tests how far the two crystals would react in time, or whether this interface could be grown. Other faces, endings or oxygen contents can give very different values."], "caution": "Some of these results are doubtful; see the notes after them.", "substrate": {"formula": "GaSe", "space_group": "P6_3/mmc", "lattice_lengths_A": [3.757, 3.757, 16.024], "face": "(0001)", "cells_in_the_ending": 1, "outer_planes_before_relaxing": "Se, Ga at 1.2 Å", "on_the_relaxed_bare_face": "each element's outermost atom lies at a depth of 0.0 Å for Se and 1.2 Å for Ga", "hse06_gap_eV": 1.79, "r2scan_rvv10_gap_without_spin_orbit_coupling_eV": 1.41, "spin_orbit_coupling_included": true, "bare_ionisation_energy_eV": 5.44, "bare_electron_affinity_eV": 3.64}, "film": {"formula": "Bi", "space_group": "R-3m", "lattice_lengths_A": [4.524, 4.524, 12.052], "face": "(0001)", "cells_in_the_ending": 1, "outer_planes_before_relaxing": "Bi, Bi at 1.6 Å", "note": "The lattice lengths are the unstrained crystal's, and the bare levels the strained film's.", "bare_work_function_eV": 3.83}, "fit": "3 cells of Bi(0001) on 4 of GaSe(0001), with [1-100] along [11-20], in 48.9 Å² and 66 atoms; the film is strained by −4.1% and −4.1% in the plane and +6.7% along its normal", "values": {"electron_barrier_eV": 0.2, "hole_barrier_eV": 1.6, "work_of_separation_J_per_m2": 0.23, "shortest_distance_across_A": 3.66, "interface_dipole_eV": -0.01}, "standard_errors": {"electron_barrier_eV": 0.2, "hole_barrier_eV": 0.2, "interface_dipole_eV": 0.2}, "definitions": {"electron_barrier_eV": "The substrate's conduction edge less the Fermi level.", "hole_barrier_eV": "The Fermi level less the substrate's valence edge.", "work_of_separation_J_per_m2": "The energy to part the interface into two relaxed slabs, with the film still strained.", "shortest_distance_across_A": "The shortest distance between an atom of the substrate and one of the film.", "interface_dipole_eV": "How far joining raises the film's levels against the substrate's, from where a common vacuum level puts them.", "standard_errors": "Rough allowances for tied endings, a field in a slab, charge in r²SCAN's bands or a semimetal's gap on the k-mesh. They aren't statistical, and leave out the method's own error."}, "search": ["the learned potential PET-MAD, with D3's dispersion, relaxed 32 placings, and has a work of separation of 0.28 J/m² for this one", "GaSe ends, before relaxing and in one cell of its face, in Se, Ga at 1.2 Å", "Bi ends, before relaxing and in one cell of its face, in Bi, Bi at 1.6 Å"], "other_endings": [], "bonding": "shortest distance across 3.66 Å (Bi–Se, the film's atom first); contacts within 1.17 times their covalent radii and 0.7 Å of both atoms' shortest: none", "structure": {"cell_A": [[7.515, 0.0, 0.0], [-3.757, 6.508, 0.0], [0.0, 0.0, 48.0]], "symbols": "Se Ga Ga Se Se Ga Ga Se Se Ga Ga Se Se Ga Ga Se Se Ga Ga Se Se Ga Ga Se Se Ga Ga Se Se Ga Ga Se Se Ga Ga Se Se Ga Ga Se Se Ga Ga Se Se Ga Ga Se Bi Bi Bi Bi Bi Bi Bi Bi Bi Bi Bi Bi Bi Bi Bi Bi Bi Bi", "substrate_atoms": 48, "positions_from_the_learned_potential_A": [[-0.0, 2.17, 6.69], [1.88, 1.09, 7.85], [1.88, 1.08, 10.29], [0.0, 2.17, 11.45], [1.88, 1.08, 14.71], [0.0, 2.17, 15.87], [0.0, 2.17, 18.3], [1.88, 1.08, 19.46], [0.0, 2.17, 22.72], [1.88, 1.09, 23.88], [1.88, 1.09, 26.32], [-0.02, 2.17, 27.49], [-1.88, 5.43, 6.69], [-0.0, 4.34, 7.85], [0.0, 4.34, 10.29], [-1.88, 5.42, 11.45], [0.0, 4.34, 14.71], [-1.88, 5.42, 15.87], [-1.88, 5.42, 18.3], [0.0, 4.34, 19.46], [-1.88, 5.42, 22.72], [-0.0, 4.34, 23.88], [0.0, 4.34, 26.31], [-1.87, 5.44, 27.5], [3.76, 2.17, 6.69], [5.63, 1.09, 7.85], [5.64, 1.08, 10.29], [3.76, 2.17, 11.45], [5.64, 1.08, 14.71], [3.76, 2.17, 15.87], [3.76, 2.17, 18.3], [5.64, 1.08, 19.46], [3.76, 2.17, 22.72], [5.63, 1.08, 23.88], [5.63, 1.08, 26.32], [3.76, 2.16, 27.52], [1.88, 5.43, 6.69], [3.76, 4.34, 7.85], [3.76, 4.34, 10.29], [1.88, 5.42, 11.45], [3.76, 4.34, 14.71], [1.88, 5.42, 15.87], [1.88, 5.42, 18.3], [3.76, 4.34, 19.46], [1.88, 5.42, 22.72], [3.76, 4.34, 23.87], [3.79, 4.32, 26.32], [1.9, 5.4, 27.47], [6.22, 1.85, 41.31], [3.72, 1.85, 39.62], [4.98, 4.02, 36.93], [6.23, 1.85, 35.24], [3.72, 6.2, 32.56], [4.96, 4.0, 30.88], [2.47, 4.02, 41.31], [-0.04, 4.02, 39.62], [1.22, 6.19, 36.93], [2.47, 4.02, 35.24], [3.73, 1.87, 32.63], [1.2, 6.23, 30.9], [-1.29, 6.19, 41.31], [3.72, 6.19, 39.62], [1.22, 1.85, 36.93], [-1.29, 6.19, 35.24], [-0.04, 4.03, 32.56], [1.25, 1.86, 30.9]], "relaxed_positions_A": [[-0.0, 2.17, 6.69], [1.88, 1.09, 7.85], [1.88, 1.08, 10.29], [0.0, 2.17, 11.45], [1.88, 1.08, 14.71], [0.0, 2.17, 15.87], [0.0, 2.17, 18.3], [1.88, 1.08, 19.46], [0.0, 2.17, 22.72], [1.88, 1.09, 23.88], [1.88, 1.09, 26.31], [-0.02, 2.17, 27.46], [-1.88, 5.43, 6.69], [-0.0, 4.34, 7.85], [0.0, 4.34, 10.29], [-1.88, 5.42, 11.45], [0.0, 4.34, 14.71], [-1.88, 5.42, 15.87], [-1.88, 5.42, 18.3], [0.0, 4.34, 19.46], [-1.88, 5.42, 22.72], [-0.0, 4.34, 23.88], [-0.0, 4.34, 26.31], [-1.87, 5.44, 27.48], [3.76, 2.17, 6.69], [5.63, 1.09, 7.85], [5.64, 1.08, 10.29], [3.76, 2.17, 11.45], [5.64, 1.08, 14.71], [3.76, 2.17, 15.87], [3.76, 2.17, 18.3], [5.64, 1.08, 19.46], [3.76, 2.17, 22.72], [5.63, 1.08, 23.88], [5.62, 1.08, 26.31], [3.76, 2.16, 27.49], [1.88, 5.43, 6.69], [3.76, 4.34, 7.85], [3.76, 4.34, 10.29], [1.88, 5.42, 11.45], [3.76, 4.34, 14.71], [1.88, 5.42, 15.87], [1.88, 5.42, 18.3], [3.76, 4.34, 19.46], [1.88, 5.42, 22.72], [3.76, 4.34, 23.88], [3.78, 4.32, 26.31], [1.9, 5.4, 27.45], [6.22, 1.85, 41.33], [3.72, 1.85, 39.63], [4.98, 4.03, 36.94], [6.24, 1.86, 35.26], [3.72, 6.19, 32.57], [4.95, 3.98, 30.91], [2.47, 4.02, 41.33], [-0.04, 4.02, 39.63], [1.22, 6.2, 36.94], [2.47, 4.03, 35.26], [3.72, 1.87, 32.69], [1.18, 6.25, 30.94], [-1.29, 6.19, 41.33], [3.72, 6.19, 39.63], [1.22, 1.86, 36.94], [-1.29, 6.2, 35.26], [-0.04, 4.02, 32.58], [1.28, 1.85, 30.93]], "largest_force_eV_per_A": 0.016}, "notes_on_the_results": {"warnings": ["The Fermi level has reached r²SCAN's own conduction band, whose carriers hold it back, so the barriers are less sure. The edges are read just behind the relaxed atoms.", "Bi has few states at its Fermi level, which its faces, strain or doping can therefore move, and it's calculated without spin–orbit coupling."]}, "run_times": ["structure search with the learned potential PET-MAD and D3 (66 atoms): 105 s on 16 vCPUs (AMD EPYC).", "r²SCAN+rVV10 potentials and edges of a bulk crystal in our DFT code (8 atoms): 7 s on 16 vCPUs (Intel Xeon).", "HSE06 band edges of a bulk crystal in our DFT code (8 atoms): 7 s on 16 vCPUs (AMD EPYC).", "r²SCAN+rVV10 relaxation of a slab in our DFT code, 3 runs (18 to 66 atoms): 13 to 130 s each on 16 vCPUs (AMD EPYC).", "r²SCAN+rVV10 single point of a slab in our DFT code (66 atoms): 250 s on 60 vCPUs (Intel Xeon).", "r²SCAN+rVV10 single point of a slab in our DFT code, 2 runs (18 to 48 atoms): 73 to 455 s each on 16 vCPUs (AMD EPYC, Intel Xeon)."]}